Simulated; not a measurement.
{"material": "amorphous Si₇₇Y₁₈La₅ oxide", "family": "silicate, aluminate and oxynitride glasses", "design": {"Al": 0, "Mg": 0, "Sr": 0, "La": 5, "Y": 18, "Sc": 0, "Ta": 0, "Ti": 0, "nitrogen": 0}, "nominal_atomic_percent": {"Si": 26.69, "Y": 6.24, "La": 1.73, "O": 65.34}, "method": "One small cell of this glass, which a learned potential quenched from the melt. r²SCAN in the DFT code relaxed the atoms without spin, in a cell whose volume the potential had set, and HSE06 was run on the result. A gap lies between a cell's highest filled and lowest empty levels at Γ, so tail and defect states count. The formation energy is from the elements' crystals and O₂ and N₂ molecules, with no correction. The quench is many orders of magnitude faster than any real melt's, and the glass has no hydrogen or pores, so a deposited film may be denser or lighter. This composition may crystallise or unmix when it is really melted.", "check_against_measurements": "None of these values has been checked against measurements.", "atoms_in_the_cell": {"La": 2, "O": 51, "Si": 21, "Y": 4}, "shows_crystalline_order": false, "formation_energy_ev_per_atom": -3.088, "r2scan_gap_ev": 4.733, "hse06_gap_ev": 5.842, "relaxation": {"converged": true, "steps": 11, "energy_change_ev": -0.127, "largest_force_left_ev_per_angstrom": 0.04}, "structure_from_the_learned_potential": {"cubic_cell_side_angstrom": 10.478, "positions_angstrom": {"La": [[8.2, 5.696, 4.936], [2.104, 1.075, 8.241]], "O": [[5.237, 10.45, 2.705], [0.718, 7.523, 5.326], [6.872, 1.245, 9.713], [9.464, 9.464, 5.57], [9.209, 1.288, 0.614], [2.462, 0.635, 3.587], [7.667, 0.004, 3.887], [8.284, 3.79, 3.367], [0.075, 5.168, 6.347], [4.412, 2.16, 8.955], [9.195, 6.312, 9.231], [1.598, 10.112, 5.927], [6.988, 1.757, 1.949], [7.324, 8.287, 1.28], [5.238, 8.059, 10.057], [3.826, 1.032, 5.902], [4.71, 6.228, 6.272], [5.913, 1.895, 4.392], [4.833, 7.676, 2.134], [9.126, 3.635, 8.04], [5.033, 3.521, 0.653], [0.622, 0.297, 9.586], [2.29, 5.07, 2.049], [9.699, 9.285, 0.867], [6.148, 1.549, 7.077], [5.163, 4.612, 8.566], [4.786, 3.551, 6.144], [1.108, 0.349, 1.728], [3.551, 10.096, 0.08], [9.031, 8.248, 3.284], [1.687, 2.637, 1.249], [5.072, 10.16, 8.453], [0.459, 4.79, 0.179], [3.62, 9.063, 4.547], [7.782, 3.489, 0.267], [6.974, 5.056, 6.831], [2.836, 4.133, 9.901], [2.218, 2.998, 3.661], [3.023, 8.597, 8.529], [0.53, 8.62, 7.675], [1.057, 2.748, 7.214], [9.492, 3.083, 5.485], [9.674, 6.774, 1.282], [0.159, 4.59, 3.609], [6.34, 5.68, 3.73], [10.4, 1.951, 3.256], [2.283, 5.508, 4.776], [1.152, 7.18, 9.843], [7.182, 8.082, 5.075], [2.061, 6.498, 7.36], [6.451, 5.955, 0.607]], "Si": [[1.837, 4.165, 0.733], [5.707, 1.161, 8.6], [5.185, 2.018, 5.829], [10.335, 6.274, 10.34], [1.802, 4.545, 3.529], [8.284, 9.109, 4.475], [5.339, 4.912, 6.893], [6.442, 0.854, 3.216], [10.435, 0.215, 0.56], [8.903, 8.151, 1.649], [4.384, 3.673, 9.709], [4.247, 9.171, 9.461], [2.933, 10.445, 4.995], [1.336, 6.13, 5.962], [7.75, 1.905, 0.478], [0.421, 8.945, 6.083], [10.212, 3.587, 6.893], [1.674, 7.691, 8.409], [9.693, 3.241, 3.874], [1.47, 1.761, 2.687], [5.943, 7.444, 0.941]], "Y": [[6.52, 4.255, 2.035], [7.695, 4.865, 9.042], [3.454, 9.566, 2.14], [5.13, 7.341, 4.477]]}}, "structure_relaxed_by_dft": {"cubic_cell_side_angstrom": 10.478, "positions_angstrom": {"La": [[8.17, 5.62, 4.98], [2.087, 1.148, 8.206]], "O": [[5.27, 10.404, 2.787], [0.787, 7.531, 5.336], [6.834, 1.266, 9.712], [9.502, 9.449, 5.603], [9.162, 1.283, 0.629], [2.463, 0.592, 3.533], [7.682, 0.073, 3.962], [8.253, 3.769, 3.352], [0.067, 5.183, 6.345], [4.383, 2.158, 8.967], [9.196, 6.338, 9.269], [1.603, 10.148, 5.895], [6.937, 1.738, 1.947], [7.367, 8.286, 1.356], [5.358, 8.067, 10.05], [3.83, 1.031, 5.844], [4.705, 6.248, 6.254], [5.903, 1.943, 4.386], [4.874, 7.667, 2.131], [9.138, 3.669, 8.056], [4.969, 3.577, 0.656], [0.623, 0.433, 9.568], [2.294, 5.019, 2.06], [9.702, 9.267, 0.638], [6.115, 1.567, 7.078], [5.056, 4.64, 8.57], [4.739, 3.566, 6.138], [1.023, 0.319, 1.726], [3.558, 10.002, 0.105], [9.2, 8.505, 3.193], [1.596, 2.616, 1.268], [5.051, 10.165, 8.456], [0.428, 4.799, 0.208], [3.608, 9.044, 4.549], [7.762, 3.497, 0.297], [6.921, 5.029, 6.89], [2.756, 4.059, 9.89], [2.185, 2.947, 3.674], [3.12, 8.478, 8.548], [0.63, 8.633, 7.681], [1.058, 2.777, 7.161], [9.428, 3.12, 5.495], [9.735, 6.823, 1.31], [0.143, 4.539, 3.599], [6.322, 5.659, 3.771], [10.362, 1.891, 3.313], [2.264, 5.458, 4.769], [1.186, 7.166, 9.847], [7.295, 8.06, 4.945], [2.059, 6.444, 7.368], [6.507, 5.955, 0.63]], "Si": [[1.793, 4.131, 0.745], [5.677, 1.17, 8.597], [5.166, 2.04, 5.826], [10.346, 6.294, 10.358], [1.781, 4.492, 3.532], [8.369, 9.163, 4.435], [5.289, 4.925, 6.909], [6.447, 0.862, 3.25], [10.403, 0.242, 0.512], [8.968, 8.223, 1.601], [4.329, 3.674, 9.709], [4.296, 9.131, 9.473], [2.935, 10.441, 4.957], [1.345, 6.108, 5.958], [7.707, 1.909, 0.483], [0.472, 8.943, 6.094], [10.191, 3.605, 6.887], [1.734, 7.653, 8.412], [9.659, 3.214, 3.88], [1.417, 1.713, 2.692], [6.009, 7.447, 0.956]], "Y": [[6.482, 4.261, 2.04], [7.697, 4.884, 9.067], [3.497, 9.511, 2.157], [5.194, 7.382, 4.474]]}}, "run_times": ["a learned potential's quench at 7 K/ps in LAMMPS, 4 melts to a run, 4 runs (401 atoms): 3,511 to 3,870 s each on 4 vCPUs (AMD EPYC).", "a learned potential's quench of 6 small cells in LAMMPS (81 atoms): 211 s on 4 vCPUs (AMD EPYC).", "r²SCAN relaxation, 6 runs (78 to 83 atoms): 46 to 171 s each on 16 vCPUs (Intel Xeon).", "r²SCAN single point, 6 runs (78 to 83 atoms): 8 to 23 s each on 16 vCPUs (Intel Xeon).", "HSE06 single point, 6 runs (78 to 83 atoms): 23 to 37 s each on 16 vCPUs (Intel Xeon)."]}